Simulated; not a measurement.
{"formula": "Y3Pt2CuIn3", "space_group": "P-62m", "property": "Bader charges", "method": {"name": "r²SCAN, with Bader's analysis of the density", "program": "our DFT code", "known_error": "In our tests on over 100 crystals, our DFT code's and VASP's mean charges of an element differed by 0.01 e in the median, and by about 0.3 e at most, in perchlorates, where our DFT code's match a calculation with all the electrons."}, "notes": ["A Bader charge is not an oxidation state: in a salt it's usually smaller, and in an alloy it also counts how the atoms share the space.", "Our own script averages the atoms' charges, and gives any maximum of the density on a bond between two like atoms of a non-metal or metalloid to those atoms.", "Electrons between the atoms, as in an electride, count as an atom's unless the density has a maximum there.", "The values leave out spin–orbit coupling."], "structure": {"cell": {"a": 7.653, "c": 3.777}, "sites": [["Y", "3f", 0.4127, 0, 0], ["Pt", "2d", "1/3", "2/3", 0.5], ["Cu", "1a", 0, 0, 0], ["In", "3g", 0.7492, 0, 0.5]], "relaxed_in": "r²SCAN", "starting_structure": "a guess, made by putting other elements into another crystal's structure, and relaxing or resizing it with learned potentials"}, "values": {"mean_charges_e": {"Y": 1.72, "Pt": -1.89, "Cu": -0.75, "In": -0.21}, "mean_basin_volumes_Å3": {"Y": 15.3, "Pt": 28.8, "Cu": 17.9, "In": 23.4}}, "ground_state": {"method": "r²SCAN", "program": "our DFT code", "energy_above_hull_meV_per_atom": 0, "magnetic_order": "none"}, "run_times": {"this_property": ["Our DFT code, r²SCAN single point with Bader charges (9 atoms, 637 k-points): 36 s on 4 vCPUs (AMD EPYC)."]}}